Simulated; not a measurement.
{"property": "how strain changes a point defect's energies", "host": "4H-SiC", "formula": "SiC", "defect": "Si on a site of C paired with an interstitial F", "symbol": "Si_C–F_i", "method": "Plane-wave PAW DFT, in a supercell of 160 sites with one k-point away from Γ, Gaussian smearing of 0.01 eV and no symmetry, at 0 K and without vibrations, dispersion or spin–orbit coupling. Each charge starts from its own lowest site, structure and spin, which a search of many sites, rebonded shapes and random moves had found in r²SCAN and HSE06, without strain and with an older build. HSE06 relaxed the atoms to 0.005 eV/Å without strain, and to 0.01 at each strain of the series. DD-r²SCAN and r²SCAN each moved the atoms again, without strain. Each method has its own lattice and elastic constants, and its cutoff's middle is 510 eV in HSE06, 570 eV in DD-r²SCAN and 570 eV in r²SCAN. DD-r²SCAN is a dielectric-dependent global hybrid on r²SCAN, whose 15.1% of exact exchange is the inverse of r²SCAN's optical permittivity. G₀W₀ gives only the slope of the host's gap, on r²SCAN's orbitals and lattice and among 6×6×2 k-points. Each relaxed cell was searched for lower electronic states. A strained one starts from the unstrained structure and magnetic order, so another form may come lower under strain. Dipoles come from the stress less the perfect supercell's, averaged over the defect's own symmetry. Charged formation energies have Kumagai and Oba's correction, with r²SCAN's static permittivity and its slope in the strain. Their dipoles take the band edge's own slope, in place of the program's estimated offset.", "known_error": "Against measurements, and as a share of their mean size, HSE06 missed the volumes of 12 dopants in Si, Ge, GaAs and diamond by 20% on average, the pressure shifts of 16 levels in Si, Ge, GaAs and InP by 19%, and the traceless dipoles of 6 defects in Si and diamond by 26%, with every clear sign right. Most of those levels' shifts are largely the band's own. No other host was checked, and so no oxide or nitride.", "definitions": "Strain and stress are positive in tension. The conventional cell's a lies along x and its b in the plane of x and y, and tensors are listed as xx, yy, zz, yz, xz and xy. The elastic dipole is minus the formation energy's slope in the strain, with the atoms' chemical potentials fixed. The relaxation volume is that energy's slope in the pressure, where 1 Å³ is 6.24 meV/GPa. It's the crystal's change of volume at a fixed number of sites. An atom's listed neighbours are only its nearest, and may leave out bonds that are over about a tenth longer. A charged defect's values depend on where its electrons go, and have the Fermi level tied to the valence band's top unless they name the conduction band. Where a strain splits either edge, dipoles and slopes take its mean, while the series takes the highest valence state and the lowest conduction one. Under biaxial strain the crystal is a film on the named plane with a free face, and under uniaxial stress a bar along the named direction with free sides, both by linear elasticity. Slopes are for the printed orientation under each equivalent plane or direction. The series takes at each sign the one that lowers the energy most, as if the defect could turn. Each charge is oriented and turned by itself, so the difference of two charges' printed slopes needn't be a level's. The values hold only for the printed form and its copies under the host's symmetry. Any form on an unlike site or along an unlike bond (basal instead of along c, or the reverse) wasn't strained, though it can lie close in energy and have slopes of the other sign.", "notes": [], "host_crystal": {"space_group": "P6_3mc", "a_b_c_Å": {"HSE06": [3.073, 3.073, 10.056], "DD-r²SCAN": [3.069, 3.069, 10.048], "r²SCAN": [3.078, 3.078, 10.077]}, "volume_per_atom_Å3": {"HSE06": 10.28, "DD-r²SCAN": 10.25, "r²SCAN": 10.33}, "bulk_modulus_GPa": {"HSE06": 232, "DD-r²SCAN": 235, "r²SCAN": 227}, "elastic_constants_in_HSE06_GPa": {"C11": 528, "C12": 115, "C13": 57, "C33": 577, "C44": 171, "C66": 207}, "band_gap_eV": {"HSE06": 3.15, "DD-r²SCAN": 3.51, "r²SCAN": 2.61}, "gap_under_pressure_meV_per_GPa": {"HSE06": 2.3, "DD-r²SCAN": 3.0, "r²SCAN": 2.3, "G₀W₀": 4.4}, "dipole_to_add_per_unit_charge_for_the_conduction_band_in_HSE06_eV": [-2.6, -2.6, 6.8, 0.0, 0.0, 0.0]}, "states": [{"charge": 3, "net_spin_μB": 0, "structure_in_HSE06": {"point_group_within_0.1_Å": "m", "in_words": "One F lies between the sites, with 2 Si at 1.72 to 1.74 Å. One Si lies between the sites, with 4 C at 1.82 to 2.03 Å. One Si lies between the sites, with 1 F at 1.72 Å, 1 C at 1.97 Å and 2 Si at 2.17 to 2.18 Å. A site of Si, which in the perfect crystal has 4 neighbours at a mean 1.88 Å, is empty, with 1 C at 1.72 Å and 2 C at 1.99 to 2.00 Å from its middle. A site of C, which in the perfect crystal has 4 neighbours at a mean 1.88 Å, is empty, with 3 Si at 2.21 to 2.24 Å from its middle. The host's other largest moves are Si by 0.36 Å, Si by 0.33 Å and Si by 0.33 Å.", "nearest_atoms_Å": ["Si -0.75 0.43 0.67", "F 0.74 -0.42 0.60", "Si 0.08 -0.05 -1.70", "C -1.48 0.85 -1.11", "Si 1.82 -1.04 1.82", "C -0.02 -1.85 -1.45", "C 1.59 0.94 -1.45", "C -0.01 0.00 -3.72", "Si -0.03 2.11 1.85", "Si -1.86 -1.03 1.85"]}, "elastic_dipole_eV": {"HSE06": [38.8, 36.0, 0.4, 3.8, -6.5, -2.4], "DD-r²SCAN": [39.3, 36.4, 0.5, 3.9, -6.7, -2.5], "r²SCAN": [39.1, 36.2, 1.2, 3.7, -6.4, -2.5]}, "relaxation_volume_Å3": {"HSE06": 17.2, "DD-r²SCAN": 17.2, "r²SCAN": 17.9}, "relaxation_volume_with_the_Fermi_level_at_the_conduction_band_Å3": {"HSE06": 18.3, "DD-r²SCAN": 18.6, "r²SCAN": 19.0}, "slopes_of_the_formation_energy": {"meV_per_%_of_biaxial_strain": {"(0 0 1)": {"HSE06": -747, "DD-r²SCAN": -756, "r²SCAN": -752}}, "meV_per_%_of_strain_under_uniaxial_stress": {"[1 0 0], [0 1 0]": {"HSE06": -312, "DD-r²SCAN": -319, "r²SCAN": -318}, "[1 1 0]": {"HSE06": -263, "DD-r²SCAN": -267, "r²SCAN": -266}}}}, {"charge": 1, "net_spin_μB": 0, "structure_in_HSE06": {"point_group_within_0.1_Å": "m", "in_words": "One F lies between the sites, with 2 Si at 1.64 to 1.67 Å. One Si has 1 F at 1.67 Å and 3 C at 1.83 to 1.85 Å, and lies 0.73 Å from a site of Si, which in the perfect crystal has 4 neighbours at a mean 1.88 Å. One Si has 1 F at 1.64 Å and 3 Si at 2.12 to 2.16 Å, and lies 0.48 Å from a site of C, which in the perfect crystal has 4 neighbours at a mean 1.88 Å. The host's other largest moves are Si by 0.39 Å, Si by 0.37 Å and Si by 0.36 Å.", "nearest_atoms_Å": ["Si 0.00 -0.24 1.53", "Si 0.00 -0.15 -1.55", "F 0.00 0.39 0.02", "C 0.00 -1.98 -1.49", "C 1.63 0.73 -1.62", "C -1.63 0.73 -1.62", "Si 1.84 -1.26 1.79", "Si -1.84 -1.26 1.78", "Si 0.01 1.88 1.93"]}, "elastic_dipole_eV": {"HSE06": [30.6, 28.2, 37.9, 1.1, 0.0, 0.0], "DD-r²SCAN": [31.1, 28.7, 38.4, 1.0, 0.0, 0.0], "r²SCAN": [30.6, 28.3, 37.9, 1.0, 0.0, 0.0]}, "relaxation_volume_Å3": {"HSE06": 22.2, "DD-r²SCAN": 22.4, "r²SCAN": 22.8}, "relaxation_volume_with_the_Fermi_level_at_the_conduction_band_Å3": {"HSE06": 22.6, "DD-r²SCAN": 22.8, "r²SCAN": 23.2}, "slopes_of_the_formation_energy": {"meV_per_%_of_biaxial_strain": {"(0 0 1)": {"HSE06": -512, "DD-r²SCAN": -528, "r²SCAN": -521}}, "meV_per_%_of_strain_under_uniaxial_stress": {"[1 0 0]": {"HSE06": -217, "DD-r²SCAN": -225, "r²SCAN": -222}, "[1 1 0], [0 1 0]": {"HSE06": -196, "DD-r²SCAN": -203, "r²SCAN": -202}}}}, {"charge": -1, "net_spin_μB": 0, "structure_in_HSE06": {"point_group_within_0.1_Å": "m", "in_words": "One F lies between the sites, with 2 Si at 1.85 Å and 2 Si at 2.08 to 2.22 Å. One Si has 4 Si at 2.12 to 2.18 Å and 1 F at 2.22 Å, and lies on a site of C, which in the perfect crystal has 4 neighbours at a mean 1.88 Å. The host's other largest moves are Si by 0.30 Å.", "nearest_atoms_Å": ["F 0.00 0.93 -0.61", "Si 0.00 -0.93 0.61", "Si -1.50 1.77 -1.29", "Si 1.50 1.77 -1.29", "Si 0.00 -0.91 -1.57", "Si -0.01 -2.92 1.34", "Si -1.75 0.14 1.30", "Si 1.75 0.15 1.30"]}, "Bader_charges_and_volumes_in_HSE06": "F -0.98 e and 7.5 Å³; Si +1.90 e and 7.4 Å³", "elastic_dipole_eV": {"HSE06": [30.9, 33.1, 38.8, 1.3, 0.0, 0.0], "DD-r²SCAN": [31.5, 34.0, 39.8, 1.3, 0.0, 0.0], "r²SCAN": [30.8, 33.1, 38.8, 1.2, 0.0, 0.0]}, "relaxation_volume_Å3": {"HSE06": 23.6, "DD-r²SCAN": 23.9, "r²SCAN": 24.2}, "relaxation_volume_with_the_Fermi_level_at_the_conduction_band_Å3": {"HSE06": 23.3, "DD-r²SCAN": 23.5, "r²SCAN": 23.8}, "slopes_of_the_formation_energy": {"meV_per_%_of_biaxial_strain": {"(0 0 1)": {"HSE06": -562, "DD-r²SCAN": -583, "r²SCAN": -570}}, "meV_per_%_of_strain_under_uniaxial_stress": {"[1 0 0]": {"HSE06": -209, "DD-r²SCAN": -217, "r²SCAN": -214}, "[1 1 0], [0 1 0]": {"HSE06": -229, "DD-r²SCAN": -240, "r²SCAN": -235}}}}], "levels": [{"transition": "(+3/+1)", "above_the_valence_band_eV": {"HSE06": 0.69, "DD-r²SCAN": 0.79, "r²SCAN": 0.27}, "growth_of_its_distance_from_the_valence_band_meV_per_GPa": {"HSE06": 16, "DD-r²SCAN": 16, "r²SCAN": 15}, "growth_of_its_distance_from_the_conduction_band_meV_per_GPa": {"HSE06": -14, "DD-r²SCAN": -13, "r²SCAN": -13}}, {"transition": "(+1/-1)", "notes": ["These charges' lowest forms are different centres, on unlike sites. So this level and its shifts hold only if the defect can move from one to the other."], "above_the_valence_band_eV": {"HSE06": 1.56, "DD-r²SCAN": 1.68, "r²SCAN": 1.14}, "growth_of_its_distance_from_the_valence_band_meV_per_GPa": {"HSE06": 4, "DD-r²SCAN": 5, "r²SCAN": 4}, "growth_of_its_distance_from_the_conduction_band_meV_per_GPa": {"HSE06": -2, "DD-r²SCAN": -2, "r²SCAN": -2}}], "agreement_of_the_methods": "Each of the defect's volumes and slopes has 3 methods. Of the 18 that aren't close to zero, they agree on every sign, and their range is a median 4% of the largest size. They agree on the order of the charges' volumes.", "series_in_HSE06": {"hydrostatic_pressure": {"volume_change_%": [-1.5, 0.0, 1.5], "pressure_GPa": [3.6, 0.0, -3.38], "band_gap_eV": [3.153, 3.146, 3.138], "charge_+3": {"change_in_formation_energy_meV": [382, 0, -375], "the_same_at_the_conduction_band_meV": [403, 0, -399], "mean_distance_from_F_to_its_2_nearest_Si_Å": [1.725, 1.729, 1.734], "mean_distance_from_Si_to_its_4_nearest_C_Å": [1.882, 1.891, 1.9], "mean_distance_from_Si_to_its_1_nearest_F_Å": [1.713, 1.716, 1.719]}, "charge_+1": {"change_in_formation_energy_meV": [489, 0, -478], "the_same_at_the_conduction_band_meV": [496, 0, -486], "mean_distance_from_F_to_its_2_nearest_Si_Å": [1.651, 1.652, 1.654], "mean_distance_from_Si_to_its_1_nearest_F_Å": [1.651, 1.652, 1.654]}, "charge_-1": {"change_in_formation_energy_meV": [521, 0, -509], "mean_distance_from_F_to_its_2_nearest_Si_Å": [1.85, 1.855, 1.859], "mean_distance_from_Si_to_its_4_nearest_Si_Å": [2.152, 2.161, 2.169]}, "(+3/+1)_above_the_valence_band_eV": [0.747, 0.694, 0.642], "(+1/-1)_between_different_centres_above_the_valence_band_eV": [1.574, 1.558, 1.542]}, "biaxial_strain_on_(0 0 1)": {"strain_%": [-2.0, -1.0, 0.0, 1.0, 2.0], "stress_GPa": [-13.7, -6.58, 0.0, 6.06, 11.62], "volume_change_per_unit_strain": 1.8, "band_gap_eV": [2.986, 3.073, 3.146, 3.145, 3.042], "rise_of_the_valence_top_beyond_its_mean_slope_meV": [13, 3, 0, 64, 161], "charge_+3": {"change_in_formation_energy_meV": [1534, 756, 0, -552, -994], "the_same_at_the_conduction_band_meV": [1054, 537, 0, -555, -1307], "mean_distance_from_F_to_its_2_nearest_Si_Å": [1.73, 1.729, 1.729, 1.731, 1.736], "mean_distance_from_Si_to_its_4_nearest_C_Å": [1.873, 1.882, 1.891, 1.901, 1.911], "mean_distance_from_Si_to_its_1_nearest_F_Å": [1.698, 1.706, 1.716, 1.726, 1.739]}, "charge_+1": {"change_in_formation_energy_meV": [1055, 520, 0, -444, -844], "the_same_at_the_conduction_band_meV": [895, 447, 0, -445, -948], "mean_distance_from_F_to_its_2_nearest_Si_Å": [1.643, 1.648, 1.652, 1.657, 1.661], "mean_distance_from_Si_to_its_1_nearest_F_Å": [1.643, 1.648, 1.652, 1.657, 1.661]}, "charge_-1": {"change_in_formation_energy_meV": [1130, 565, 0, -621, -1264], "mean_distance_from_F_to_its_2_nearest_Si_Å": [1.841, 1.848, 1.855, 1.862, 1.87], "mean_distance_from_Si_to_its_4_nearest_Si_Å": [2.142, 2.151, 2.161, 2.17, 2.18]}, "(+3/+1)_above_the_valence_band_eV": [0.454, 0.576, 0.694, 0.747, 0.769], "(+1/-1)_between_different_centres_above_the_valence_band_eV": [1.595, 1.58, 1.558, 1.469, 1.348]}, "uniaxial_stress_along_[1 0 0]_unless_another_is_named": {"strain_%": [-1.0, 0.0, 1.0], "stress_GPa": [-5.12, 0.0, 4.87], "volume_change_per_unit_strain": 0.71, "band_gap_eV": [3.04, 3.146, 3.069], "rise_of_the_valence_top_beyond_its_mean_slope_meV": [55, 0, 50], "charge_+3": {"direction": ["[1 1 0]", null, "[1 0 0]"], "change_in_formation_energy_meV": [424, 0, -170], "the_same_at_the_conduction_band_meV": [106, 0, -401], "mean_distance_from_F_to_its_2_nearest_Si_Å": [1.729, 1.729, 1.731], "mean_distance_from_Si_to_its_4_nearest_C_Å": [1.887, 1.891, 1.895], "mean_distance_from_Si_to_its_1_nearest_F_Å": [1.716, 1.716, 1.724]}, "charge_+1": {"direction": ["[1 1 0]", null, "[1 0 0]"], "change_in_formation_energy_meV": [249, 0, -169], "the_same_at_the_conduction_band_meV": [143, 0, -246], "mean_distance_from_F_to_its_2_nearest_Si_Å": [1.651, 1.652, 1.655], "mean_distance_from_Si_to_its_1_nearest_F_Å": [1.651, 1.652, 1.655]}, "charge_-1": {"direction": ["[1 0 0]", null, "[1 1 0]"], "change_in_formation_energy_meV": [154, 0, -277], "mean_distance_from_F_to_its_2_nearest_Si_Å": [1.845, 1.855, 1.854], "mean_distance_from_Si_to_its_4_nearest_Si_Å": [2.157, 2.161, 2.164]}, "(+3/+1)_above_the_valence_band_eV": [0.606, 0.694, 0.694], "(+1/-1)_between_different_centres_above_the_valence_band_eV": [1.511, 1.558, 1.504]}}, "run_times": ["HSE06 relaxation and search for lower states of the perfect supercell, in the DFT code (160 atoms): 21 s on one H100.", "HSE06 relaxation and search for lower states, in the DFT code, 3 runs (161 atoms): 24 to 27 s each on one H100.", "HSE06 relaxations and searches for lower states under strain of the perfect supercell, in the DFT code, 4 runs (160 atoms): 33 to 60 s each on one H200.", "HSE06 relaxations and searches for lower states under strain, in the DFT code, 3 runs (161 atoms): 121 to 156 s each on one H100.", "DD-r²SCAN relaxation and search for lower states of the perfect supercell, in the DFT code (160 atoms): 26 s on one H100.", "DD-r²SCAN relaxation and search for lower states, in the DFT code, 3 runs (161 atoms): 27 to 31 s each on one H100.", "r²SCAN relaxation and search for lower states of the perfect supercell, in the DFT code (160 atoms): 89 s on 8 vCPUs (AMD EPYC).", "r²SCAN relaxation and search for lower states, in the DFT code, 3 runs (161 atoms): 98 to 102 s each on 8 vCPUs (AMD EPYC 9755)."]}